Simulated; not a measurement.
{"formula": "Sr5Ni2", "space_group": "C2/c", "property": "orbital make-up of the electronic states", "method": {"name": "r²SCAN, with Löwdin's projections of the states", "program": "our DFT code", "known_error": "In our tests on 61 crystals, our DFT code and VASP agreed within 0.05 eV on a centre and 1 point on a share nine times in ten, but another choice of orbitals often changes a share by 10 to 60% of itself, and typically moves a centre by 0.1 eV, or by 0.3 for an early metal's d and 0.7 for a metal's p."}, "notes": ["Our DFT code projects the states on free atoms' orbitals, made orthogonal by Löwdin's method, and our own script averages over energy, so counts and shares are approximate.", "A shell's centre is the mean energy of the middle 80% of its filled states, over all its element's atoms, and its marks are the means around their 10% and 90% points. Its count includes its share of the bonds, so a formally empty shell has one too.", "Energies are from the Fermi level, and states are counted down to −12 eV. A shell may have gaps between its marks, so its centre is a mean and needn't be a level. Weight in a distant band can pull a mark far out, and the centre too.", "Densities of states are of both spins, and are converged to about 5%, except beside narrow peaks and in dips. Those at the Fermi level are averaged over about 0.1 eV, so beside a steep edge they take in its tail.", "The rest of the states lies in shells that aren't named, such as most elements' outer s, or in no orbital, as between the atoms. Most metals' empty p shells aren't projected on, so their neighbours' counts and shares take in part of that weight.", "The empty d shell of Sr is projected on for the shares, and not for the counts.", "The d shell of Sr is wide enough to take in part of the neighbours' states, so its weight at the Fermi level can be too high."], "structure": {"cell": {"a": 17.774, "b": 7.12, "c": 7.967, "beta": 96.6}, "sites": [["Sr", "4e", 0, 0.0619, 0.25], ["Sr", "8f", 0.0934, 0.4102, 0.9108], ["Sr", "8f", 0.2118, 0.0762, 0.3232], ["Ni", "8f", 0.1137, 0.2129, 0.5861]], "relaxed_in": "r²SCAN", "starting_structure": "a guess, made by putting other elements into a known structure and scaling its cell"}, "values": {"filled_shells": {"Ni 3d": {"electrons_per_atom": 9.2, "centre_eV": -1.19, "lower_mark_eV": -1.4, "upper_mark_eV": -1.0}}, "states_at_the_fermi_level_per_eV_per_atom": 0.6, "mean_states_per_eV_per_atom_in_ranges_from_the_fermi_level": {"−1.5 to 0 eV": 2.25, "−0.3 to 0 eV": 0.48, "0 to 0.3 eV": 0.72, "0 to 1.5 eV": 1.11}, "shares_at_the_fermi_level_percent": {"Sr 4d": 61, "Ni 3d": 12, "the rest": 26}, "states_at_the_fermi_level_per_eV_per_atom_of_its_element": {"Sr 4d": 0.52, "Ni 3d": 0.26}}, "ground_state": {"method": "r²SCAN", "program": "our DFT code", "energy_above_hull_meV_per_atom": 115, "magnetic_order": "none"}, "notes_on_the_results": {"notes": ["Within 1.5 eV of the Fermi level the density of states, per eV and atom and averaged over about 0.1 eV, is highest (7.39) at −1.15 eV. It stays above half of that from −1.38 to −1.02 eV. Within 1.5 eV of the Fermi level it is lowest (0.42) at −0.20 eV."]}, "run_times": {"this_property": ["Our DFT code, r²SCAN single point with density of states, 2 runs (14 atoms, 180 k-points, 900-point k-mesh for the density of states): 71 s to 1.9 min each on 16 vCPUs (AMD EPYC).", "Of these, the runs added for the analysis of the shells (methods run: r²SCAN) used 19 vCPU-minutes.", "Of these, the runs added for the analysis of the Fermi level (methods run: r²SCAN) used 31 vCPU-minutes.", "A calculation may also rest on runs that weren't added for it."]}}